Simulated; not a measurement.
{"formula": "RaGdSi4N7", "space_group": "P6_3mc", "property": "magnetic ground state among collinear orders", "method": {"name": "r²SCAN", "program": "dft", "known_error": "On compounds whose moments are Gd's in our tests, it told rightly whether a magnet has a net moment or is an antiferromagnet in 74 of 88, and gave a net moment to 14 of the 68 antiferromagnets."}, "notes": ["The moments are spins alone, and a site's is that within a sphere whose radius is about 0.4 of its atom's shortest bond.", "The values with spin–orbit coupling rest on a further run, with no atom moved and the spins started along c. All the others leave it out.", "Nearly all the compounds of Ra from which the hull is built are copies of like elements' compounds, so a missing competing phase is likelier than usual.", "The gap in r²SCAN is typically 20 to 30% too narrow, by our tests."], "caution": "Some of these results are doubtful; see the notes after them.", "structure": {"cell": {"a": 6.117, "c": 9.965}, "sites": [["Ra", "2b", "1/3", "2/3", 0], ["Gd", "2b", "1/3", "2/3", 0.3739], ["Si", "2a", 0, 0, 0.4539], ["Si", "6c", 0.1747, 0.8253, 0.6838], ["N", "2a", 0, 0, 0.2631], ["N", "6c", 0.1511, 0.8489, 0.5137], ["N", "6c", 0.4861, 0.5139, 0.735]], "relaxed_in": "r²SCAN", "starting_structure": "a guess, made by putting other elements into another crystal's structure, with its cell estimated from like compounds, by learned potentials and a fit to DFT's volumes"}, "values": {"magnetic_order": "ferromagnetic", "kind_of_order_is_decided_in_this_method": false, "net_moment_μB_per_formula_unit": 7.0, "magnetisation_T": 0.51, "site_moments_μB": {"Gd": 6.87}, "with_spin_orbit": {"sizes_of_spin_moments_μB": {"Gd": 6.84}, "net_spin_moment_μB_per_formula_unit": 6.97}, "without_it_on_the_same_k_points": {"sizes_of_spin_moments_μB": {"Gd": 6.87}, "net_spin_moment_μB_per_formula_unit": 7.0}, "list_of_orders": [{"order": "spins opposed in 2/3 of the Gd–Gd pairs at 6.11 Å", "energy_meV_per_magnetic_atom": -0.2}, {"order": "spins opposed in half of the Gd–Gd pairs at 6.11 Å", "energy_meV_per_magnetic_atom": -0.2}, {"order": "spins opposed in 7/12 of the Gd–Gd pairs at 6.11 Å", "energy_meV_per_magnetic_atom": -0.1}, {"order": "spins opposed in 1/4 of the Gd–Gd pairs at 6.11 Å", "energy_meV_per_magnetic_atom": 0.0}, {"order": "parallel spins", "energy_meV_per_magnetic_atom": 0}]}, "ground_state": {"method": "r²SCAN", "program": "dft", "energy_above_hull_meV_per_atom": 17}, "notes_on_the_results": {"notes": ["By their coarse meshes of k-points, the list's energies can be several meV off.", "The lowest orders that were compared lie within 1 meV per magnetic atom of each other, so in this method the crystal would order only below about 10 K, if at all, unless other pairs of spins couple more strongly.", "The magnetic order is undecided, since the lowest states are too close to rank with confidence. One of them has opposed spins and no net moment, and the values are for another.", "This is the lowest state found from six collinear starts. The list's distances and energies, per Gd, are from rougher runs with fewer k-points, on the structure relaxed from parallel spins. The differences below zero are too small for those runs to tell, and the lowest had no final run. The gap depends on the order: in r²SCAN and on the same k-points, another state, with opposed spins and no net moment, has a gap that is 0.07 eV wider."]}}